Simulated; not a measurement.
{"formula": "SrTi4(AsO4)6", "space_group": "R-3", "property": "lattice thermal conductivity", "of": {"temperature_K": 300}, "method": {"name": "the phonons' Boltzmann equation with three-phonon, four-phonon and isotope scattering, and wave-like tunnelling between branches, on forces from r²SCAN", "program": "The DFT code, and phono3py 4.13, with our own scripts for the force constants, the four-phonon rates and the isotopes' scattering", "known_error": "In our test of r²SCAN near 300 K on 44 crystals that are bonded in three dimensions, it lay typically 13% above single crystals' measured values and 50% above polycrystals', and one in ten was off by a factor of 2. Our first tests had four-phonon rates from the quartic constants alone. With this record's method, on r²SCAN's or r²SCAN+rVV10's forces from the DFT code, 68 crystals' conductivities near 300 K lay a median of 12% above their measured values, and missed them by a factor of 1.3 on average. Most of those have no molecular ion."}, "notes": ["The crystal is taken as perfectly ordered, and any mixing of its elements on one kind of site, as in a solid solution, would usually lower the conductivity, and greatly if their masses differ widely.", "The conductivity is a mean over directions, for the perfect lattice as it is at 0 K, whether or not that survives to this temperature.", "The force constants were fitted to the forces in 48 randomly displaced supercells, with Born charges found by perturbation theory with r²SCAN.", "The strongest bonds set the cubic forces' share, which says little of a loosely held atom.", "The carriers' medians are weighted by the heat that each mode carries, and that of the free path needn't be the product of the other two. These medians follow whichever modes still carry the heat, so more scattering can raise them.", "Branches are counted from the lowest at each wavevector.", "The phonons' mesh has 225 wavevectors, and a listed mode's share of the heat is that of all its equivalent wavevectors together. The modes nearest Γ also stand for the longer waves that the mesh misses, so their shares, and those of the lowest frequencies, depend on the mesh.", "Tunnelling between branches is in the conductivity, and is left out of the shares of the heat and of the medians.", "An element's sites are numbered in the order in which the structure lists them.", "Wavevectors q are in the reciprocal axes of the conventional cell.", "The remaining notes are on the crystal's structure and ground state.", "In a wide-gap oxide of Ti, V, Nb, Ta, Mo or W, the gap in r²SCAN is typically 0 to 15% below the measured edge of absorption, by our tests."], "values": {"conductivity_W_per_m_K": 1.5, "conductivity_by_axis_W_per_m_K": {"a": 1.4, "b": 1.4, "c": 1.5}, "isotopically_pure_conductivity_W_per_m_K": 1.5, "conductivity_in_100_nm_grains_W_per_m_K": 1.4, "conductivity_by_axis_within_one_100_nm_grain_W_per_m_K": {"a": 1.4, "b": 1.4, "c": 1.4}, "frequency_below_which_heat_is_carried_in_100_nm_grains_cm-1": {"50%": 84, "90%": 301}, "percent_of_heat_by_the_lowest_three_branches_in_100_nm_grains": 35, "lattice_thermal_diffusivity_mm2_per_s": 0.7, "isochoric_heat_capacity_MJ_per_m3_K": 2.11, "heat_carriers": {"median_free_path_nm": 2.7, "median_speed_km_per_s": 1.8, "median_lifetime_ps": 1.6, "percent_of_heat_capacity_that_carries_half_the_heat": 2.8}, "frequency_below_which_heat_is_carried_cm-1": {"50%": 67, "90%": 282}, "percent_of_heat_by_frequency_cm-1": {"0 to 50": 36, "50 to 100": 23, "100 to 150": 13, "150 to 200": 9, "200 to 250": 5, "250 to 300": 4, "300 to 350": 2, "350 to 400": 2, "over 400": 5}, "percent_of_heat_by_branch": {"1": 13, "2": 17, "3": 11, "4": 8, "5": 4, "6": 2, "7 to 105": 46}, "modes_that_carry_the_most_heat": [{"branch": 2, "at": "q = (1/5, 0, 0)", "equivalent_wavevectors": 6, "frequency_cm-1": 32, "speed_km_per_s": 3.1, "lifetime_ps": 9.6, "percent_of_heat": 5.4}, {"branch": 1, "at": "q = (1/5, 0, 0)", "equivalent_wavevectors": 6, "frequency_cm-1": 29, "speed_km_per_s": 2.6, "lifetime_ps": 9.4, "percent_of_heat": 4.0}, {"branch": 2, "at": "q = (0, 1/5, 1/3)", "equivalent_wavevectors": 6, "frequency_cm-1": 31, "speed_km_per_s": 2.6, "lifetime_ps": 11, "percent_of_heat": 3.5}, {"branch": 4, "at": "q = (1/5, 0, 1/3)", "equivalent_wavevectors": 6, "frequency_cm-1": 52, "speed_km_per_s": 4.2, "lifetime_ps": 3.7, "percent_of_heat": 3.1}, {"branch": 3, "at": "q = (0, 0, 1/3)", "equivalent_wavevectors": 2, "frequency_cm-1": 30, "speed_km_per_s": 6.1, "lifetime_ps": 8.5, "percent_of_heat": 2.9}, {"branch": 1, "at": "q = (0, 0, 1/3)", "equivalent_wavevectors": 2, "frequency_cm-1": 16, "speed_km_per_s": 3.3, "lifetime_ps": 28, "percent_of_heat": 2.9}, {"branch": 2, "at": "q = (0, 0, 1/3)", "equivalent_wavevectors": 2, "frequency_cm-1": 16, "speed_km_per_s": 3.3, "lifetime_ps": 28, "percent_of_heat": 2.9}, {"branch": 3, "at": "q = (1/5, 0, 0)", "equivalent_wavevectors": 6, "frequency_cm-1": 43, "speed_km_per_s": 3.1, "lifetime_ps": 3.8, "percent_of_heat": 2.2}], "heat_capacity_weighted_anharmonic_linewidth_percent_of_frequency": 3.5, "cubic_forces_at_classical_thermal_displacements_percent_of_harmonic": 15, "four_phonon_percent_of_heat_carrying_phonons_scattering": 14, "tunnelling_percent_of_conductivity": 46}, "structure": {"cell": {"a": 8.558, "c": 23.295}, "sites": [["Sr", "3a", 0, 0, 0], ["Ti", "6c", 0, 0, 0.1465], ["Ti", "6c", 0, 0, 0.3551], ["As", "18f", 0.002, 0.2814, 0.748], ["O", "18f", 0.0138, 0.821, 0.1889], ["O", "18f", 0.0237, 0.1866, 0.0883], ["O", "18f", 0.087, 0.2161, 0.399], ["O", "18f", 0.0934, 0.2154, 0.6962]], "relaxed_in": "r²SCAN", "starting_structure": "a guess, made by putting other elements into another crystal's structure, and relaxing or resizing it with learned potentials"}, "ground_state": {"method": "r²SCAN", "program": "dft", "energy_above_hull_meV_per_atom": 0, "magnetic_order": "none"}, "notes_on_the_results": {"notes": ["The isotopes' scattering is by Tamura's formula, with each atom's density of modes from our own sum over 9,523 wavevectors, in place of phono3py's widths.", "The four-phonon rates are our own sum of the golden rule. Beside the quartic constants, their amplitude has the cubic ones in second order, which cancel much of the quartic term where stiff bonds swing.", "Resonances, which the three-phonon rates already count, are subtracted from the four-phonon ones, and a rate that then falls below zero is set to zero.", "The conductivity along c may not be converged, since the mesh of phonons has no more wavevectors along c than the coarser one that checks it.", "The conductivity would be 11% higher without four-phonon scattering, and unchanged in the relaxation-time approximation.", "Our own correction for the longest sound waves, which phono3py's mesh samples poorly, gives 5% of the conductivity.", "The grains' walls are taken to scatter every phonon. The conductivity in grains includes 0.67 W/(m K) of tunnelling, which was calculated again with the walls' scattering added to the modes' widths. The values by axis within one grain include tunnelling.", "Tunnelling isn't calculated again for the mean values without four-phonon scattering and with one isotope of each element, but is held at 0.67 W/(m K).", "By the fitted force constants, the lowest optical mode at Γ is 50 cm⁻¹, moving the atoms mostly perpendicular to c, with 67% of its kinetic energy on Sr and 25% on O (16% on O4); and the lowest mode of the waves that double the cell, at q = (0, 1/2, 1), is 27 cm⁻¹, moving the atoms mostly perpendicular to c, with 53% of its kinetic energy on Sr and 34% on O (16% on O4). Under 40 cm⁻¹ the fit can be off by tens of cm⁻¹, and can hide a weak instability. A mode can be low because its atoms are heavy, so these shares needn't show which atom is held most loosely.", "A separate calculation of its harmonic spectrum, by frozen waves, found no imaginary mode at its own wavevectors."]}, "run_times": {"this_property": ["Drawing of randomly displaced supercells: 3 s on 4 vCPUs (AMD EPYC).", "r²SCAN single point, 52 runs: from 9 s (105 atoms, 2 k-points) to 55 s (175 atoms, 2 k-points) on 16 vCPUs, summing to 21 min.", "r²SCAN DFPT permittivity and Born charges with their ground state (35 atoms, 25 k-points, further k-points of its own for the field's response): 32 s on 16 vCPUs (AMD EPYC).", "phono3py and our own script, phonon Boltzmann transport with three-phonon scattering and randomly sampled four-phonon processes, after a fit of force constants to given forces (35 atoms, 225 three-phonon q-points): 14 min on 16 vCPUs (Intel Xeon).", "Together these used 9.6 vCPU-hours."]}}